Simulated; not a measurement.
{"material": "amorphous Ta₄₅Si₃₇Mg₁₈ oxynitride with 26% N", "family": "silicate, aluminate and oxynitride glasses", "design": {"Al": 0, "Mg": 18, "Sr": 0, "La": 0, "Y": 0, "Sc": 0, "Ta": 45, "Ti": 0, "nitrogen": 26}, "nominal_atomic_percent": {"Ta": 16.02, "Si": 13.17, "Mg": 6.41, "O": 47.66, "N": 16.75}, "method": "One small cell of this glass, which a learned potential quenched from the melt. r²SCAN in the DFT code relaxed the atoms without spin, in a cell whose volume the potential had set, and HSE06 was run on the result. A gap lies between a cell's highest filled and lowest empty levels at Γ, so tail and defect states count. The formation energy is from the elements' crystals and O₂ and N₂ molecules, with no correction. The quench is many orders of magnitude faster than any real melt's, and the glass has no hydrogen or pores, so a deposited film may be denser or lighter. This composition may crystallise, unmix or lose nitrogen when it is really melted.", "check_against_measurements": "None of these values has been checked against measurements.", "atoms_in_the_cell": {"Mg": 5, "N": 13, "O": 38, "Si": 10, "Ta": 13}, "shows_crystalline_order": false, "formation_energy_ev_per_atom": -2.396, "r2scan_gap_ev": 3.058, "hse06_gap_ev": 3.948, "relaxation": {"converged": true, "steps": 8, "energy_change_ev": -0.303, "largest_force_left_ev_per_angstrom": 0.04}, "structure_from_the_learned_potential": {"cubic_cell_side_angstrom": 10.303, "positions_angstrom": {"Mg": [[2.699, 4.079, 9.228], [6.712, 9.177, 8.806], [2.156, 7.467, 9.921], [9.139, 6.865, 9.503], [2.822, 3.664, 2.355]], "N": [[8.957, 7.373, 5.816], [9.242, 5.57, 8.052], [2.411, 8.063, 4.339], [4.855, 8.169, 9.235], [0.602, 5.345, 5.721], [2.317, 2.817, 4.929], [8.812, 9.889, 5.178], [9.407, 0.121, 0.704], [5.02, 0.53, 8.662], [3.774, 8.664, 6.978], [1.301, 2.216, 2.477], [4.421, 10.107, 1.178], [6.919, 1.892, 0.667]], "O": [[9.447, 3.121, 0.878], [7.555, 4.368, 9.816], [1.789, 9.874, 1.466], [3.998, 2.141, 1.97], [3.716, 5.929, 6.082], [6.233, 8.445, 5.144], [8.328, 8.18, 8.396], [2.44, 0.803, 6.83], [0.276, 7.977, 0.16], [8.09, 4.763, 6.039], [4.274, 3.066, 9.794], [4.629, 2.047, 6.178], [6.89, 2.906, 7.863], [2.687, 3.566, 7.27], [4.727, 7.829, 2.981], [2.948, 6.068, 8.759], [7.383, 4.329, 2.007], [0.977, 6.781, 2.32], [10.144, 10.226, 8.327], [6.253, 6.615, 1.115], [8.296, 1.301, 3.089], [1.714, 4.137, 0.698], [4.21, 10.152, 4.036], [8.864, 6.434, 1.162], [2.92, 5.152, 3.633], [9.25, 8.501, 2.718], [9.972, 2.024, 4.882], [7.258, 1.751, 5.428], [6.861, 9.206, 0.437], [1.184, 1.807, 10.066], [5.988, 5.93, 7.837], [1.726, 0.38, 4.202], [3.369, 7.268, 1.083], [7.453, 0.019, 7.422], [7.563, 6.525, 3.443], [6.686, 9.448, 2.972], [0.797, 8.77, 6.568], [2.455, 9.367, 9.229]], "Si": [[8.574, 1.184, 4.672], [3.93, 9.492, 8.491], [5.384, 9.028, 3.897], [7.842, 3.376, 0.757], [1.096, 1.918, 4.13], [7.454, 5.94, 1.96], [10.024, 7.533, 1.682], [0.735, 2.841, 0.978], [3.031, 2.212, 6.379], [9.394, 5.765, 6.344]], "Ta": [[6.234, 1.436, 7.028], [8.079, 8.195, 4.362], [7.799, 0.273, 1.553], [0.695, 10.26, 10.026], [3.048, 0.507, 2.461], [4.293, 6.812, 7.675], [2.791, 6.937, 2.952], [7.493, 4.756, 7.913], [5.025, 1.552, 0.186], [5.163, 8.225, 0.899], [9.209, 9.142, 7.003], [2.291, 4.745, 5.556], [2.322, 9.353, 5.742]]}}, "structure_relaxed_by_dft": {"cubic_cell_side_angstrom": 10.303, "positions_angstrom": {"Mg": [[2.739, 4.097, 9.229], [6.717, 9.153, 8.805], [2.17, 7.52, 9.911], [9.123, 6.838, 9.518], [2.802, 3.662, 2.356]], "N": [[8.939, 7.363, 5.852], [9.234, 5.541, 8.05], [2.397, 8.062, 4.366], [4.843, 8.163, 9.261], [0.587, 5.312, 5.713], [2.322, 2.835, 4.901], [8.808, 9.877, 5.194], [9.354, 0.159, 0.672], [5.015, 0.534, 8.68], [3.759, 8.672, 6.995], [1.281, 2.228, 2.477], [4.455, 10.095, 1.217], [6.903, 1.923, 0.667]], "O": [[9.441, 3.156, 0.865], [7.547, 4.39, 9.794], [1.76, 9.931, 1.475], [3.919, 2.131, 1.874], [3.699, 5.949, 6.127], [6.229, 8.434, 5.144], [8.343, 8.171, 8.402], [2.402, 0.81, 6.769], [0.273, 7.989, 0.161], [8.074, 4.744, 6.023], [4.322, 3.1, 9.789], [4.63, 2.071, 6.261], [7.002, 2.829, 7.886], [2.669, 3.581, 7.265], [4.714, 7.79, 3.0], [2.983, 6.087, 8.779], [7.39, 4.333, 2.01], [1.007, 6.751, 2.298], [10.141, 10.247, 8.321], [6.273, 6.628, 1.125], [8.29, 1.235, 3.072], [1.729, 4.105, 0.671], [4.256, 10.15, 4.026], [8.886, 6.424, 1.171], [2.926, 5.171, 3.616], [9.3, 8.486, 2.73], [9.961, 2.016, 4.872], [7.252, 1.732, 5.413], [6.872, 9.198, 0.417], [1.152, 1.802, 10.063], [6.03, 5.987, 7.817], [1.746, 0.375, 4.202], [3.353, 7.323, 1.083], [7.433, 10.273, 7.393], [7.562, 6.539, 3.446], [6.719, 9.392, 2.961], [0.821, 8.695, 6.63], [2.44, 9.41, 9.243]], "Si": [[8.577, 1.164, 4.654], [3.929, 9.494, 8.535], [5.404, 9.008, 3.877], [7.838, 3.406, 0.739], [1.094, 1.913, 4.123], [7.471, 5.948, 1.969], [10.047, 7.522, 1.69], [0.723, 2.843, 0.979], [3.019, 2.228, 6.363], [9.379, 5.755, 6.339]], "Ta": [[6.269, 1.43, 7.013], [8.094, 8.182, 4.365], [7.737, 0.271, 1.529], [0.652, 10.279, 10.034], [3.038, 0.509, 2.475], [4.313, 6.823, 7.675], [2.799, 6.968, 2.971], [7.489, 4.737, 7.871], [5.013, 1.567, 0.172], [5.159, 8.223, 0.917], [9.208, 9.147, 7.022], [2.285, 4.757, 5.551], [2.293, 9.351, 5.78]]}}, "run_times": ["a learned potential's quench at 7 K/ps in LAMMPS, 4 melts to a run, 4 runs (397 to 400 atoms): 2,689 to 3,466 s each on 4 vCPUs (AMD EPYC).", "a learned potential's quench of 6 small cells in LAMMPS (79 atoms): 163 s on 4 vCPUs (AMD EPYC).", "r²SCAN relaxation, 6 runs (79 to 81 atoms): 41 to 218 s each on 16 vCPUs (Intel Xeon).", "r²SCAN single point, 6 runs (79 to 81 atoms): 8 to 19 s each on 16 vCPUs (Intel Xeon).", "HSE06 single point, 6 runs (79 to 81 atoms): 18 to 44 s each on 16 vCPUs (Intel Xeon)."]}